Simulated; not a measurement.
{"formula": "YTi2Ni9", "space_group": "P4/mmm", "property": "orbital make-up of the electronic states", "method": {"name": "r²SCAN, with Löwdin's projections of the states", "program": "our DFT code", "known_error": "In our tests on 61 crystals, our DFT code and VASP agreed within 0.05 eV on a centre and 1 point on a share nine times in ten, but another choice of orbitals often changes a share by 10 to 60% of itself, and typically moves a centre by 0.1 eV, or by 0.3 for an early metal's d and 0.7 for a metal's p."}, "notes": ["Our DFT code projects the states on free atoms' orbitals, made orthogonal by Löwdin's method, and our own script averages over energy, so counts and shares are approximate.", "A shell's centre is the mean energy of the middle 80% of its filled states, over all its element's atoms, and its marks are the means around their 10% and 90% points. Its count includes its share of the bonds, so a formally empty shell has one too.", "Energies are from the Fermi level, and states are counted down to −12 eV, or −17 for Y 4d and Ti 3d. A shell may have gaps between its marks, so its centre is a mean and needn't be a level. Weight in a distant band can pull a mark far out, and the centre too.", "Densities of states are of both spins, and are converged to about 5%, except beside narrow peaks and in dips. Those at the Fermi level are averaged over about 0.1 eV, so beside a steep edge they take in its tail.", "The rest of the states lies in shells that aren't named, such as most elements' outer s, or in no orbital, as between the atoms. Most metals' empty p shells aren't projected on, so their neighbours' counts and shares take in part of that weight.", "The d shell of Y is wide enough to take in part of the neighbours' states, so its weight in the filled states and at the Fermi level can be too high."], "values": {"filled_shells": {"Y 4d": {"electrons_per_atom": 2.6, "centre_eV": -2.76, "lower_mark_eV": -4.4, "upper_mark_eV": -0.9}, "Ti 3d": {"electrons_per_atom": 2.9, "centre_eV": -2.66, "lower_mark_eV": -4.4, "upper_mark_eV": -0.8}, "Ni 3d": {"electrons_per_atom": 8.9, "centre_eV": -1.89, "lower_mark_eV": -3.5, "upper_mark_eV": -0.6}}, "states_at_the_fermi_level_per_eV_per_atom": 0.4, "mean_states_per_eV_per_atom_in_ranges_from_the_fermi_level": {"−1.5 to 0 eV": 1.92, "−0.3 to 0 eV": 1.06, "0 to 0.3 eV": 0.14, "0 to 1.5 eV": 0.69}, "shares_at_the_fermi_level_percent": {"Ni 3d": 84, "Ti 3d": 5, "Y 4d": 2, "the rest": 9}, "states_at_the_fermi_level_per_eV_per_atom_of_its_element": {"Y 4d": 0.08, "Ti 3d": 0.12, "Ni 3d": 0.45}}, "structure": {"cell": {"a": 3.662, "c": 10.921}, "sites": [["Y", "1a", 0, 0, 0], ["Ti", "2g", 0, 0, 0.3396], ["Ni", "1c", 0.5, 0.5, 0], ["Ni", "2e", 0, 0.5, 0.5], ["Ni", "2h", 0.5, 0.5, 0.342], ["Ni", "4i", 0, 0.5, 0.1859]], "relaxed_in": "r²SCAN", "starting_structure": "a guess, made by putting other elements into a known structure and scaling its cell"}, "ground_state": {"method": "r²SCAN", "program": "our DFT code", "energy_above_hull_meV_per_atom": 77, "magnetic_order": "none"}, "notes_on_the_results": {"notes": ["Within 1.5 eV of the Fermi level the density of states, per eV and atom and averaged over about 0.1 eV, is highest (3.09) at the lower end of that range. Within 1.5 eV of the Fermi level it is lowest (0.042) at +0.60 eV."]}, "run_times": {"this_property": ["Our DFT code, r²SCAN single point with density of states (12 atoms, 400 k-points, 1,944-point k-mesh for the density of states): 26 s on 16 vCPUs (AMD EPYC)."]}}